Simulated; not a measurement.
{"property": "ideal tensile strength", "host": "Cu", "host_structure": "fcc", "load": "tension along [1 1 0]", "guest": "Cr on 1 of 16 Cu sites", "cell": "Cu15Cr", "series": ["The ideal strength of fcc Cu in tension along [1 1 0], with a guest on 1 of 16 Cu sites", "The ideal strength of fcc Cu in tension along [1 1 0], by its share of Cr on Cu sites"], "definition": "The crystal is stretched along [1 1 0], which is z, with its atoms and the other five stresses relaxed. The x axis is along [0 0 1]. The guests form an ordered, neutral superlattice, whether or not so much would dissolve. Its planes of guests can set the peak, so a random solution's strength may be quite different. The ideal strength is the first peak of the true stress against the engineering strain, along a path that keeps the cell's periodicity and the symmetry that the load leaves. It is an upper bound for a crystal with no defects, and real ones usually fail far below it.", "method": "r²SCAN, PBEsol and RPBE each relaxed the crystal and followed its own path, in VASP 6.6.1 (a patched build), in a cell of 16 atoms with 729 k-points and Methfessel–Paxton smearing of 0.5 eV. All values are from plane waves to 600 eV and the PAW datasets Cu_GW and Cr_sv_GW. Stresses were corrected for the basis's Pulay stress. An optimiser of ours relaxed whatever the load's symmetry leaves free, until what was left should change the stress by about 1% or 0.02 GPa, though a point, even the peak, can be some 6% high where the crystal is about to give way. The highest point was then nudged, within that symmetry, and relaxed again more tightly. A fall of under 2% or 0.12 GPa isn't counted as a peak. The peak is the highest calculated point, so its strain can be off by half a step, and its stress can be about 2% low. The runs had collinear spin, from a moment on the guest. With no load, the cell was also relaxed from a shake, which found nothing over 0.015 eV lower. The pure host's path, on its own usual k-mesh, was tested near its highest stress, and further back if it was unstable there. The test took the phonons by finite displacements (Phonopy), at the 32 wavevectors of a supercell of 32 atoms with 288 k-points, and long waves in every direction from the elastic constants under that stress. It misses instabilities at other wavevectors, and any that has healed by that strain. Wavevectors are in the conventional cell's reciprocal vectors. There is no spin–orbit coupling, zero-point motion or temperature.", "known_errors": "Values of this sort haven't been checked against measurements. In a sample of cases, a finer k-mesh with less smearing moved most peaks by under 1%, but several metals' by up to 7%. Where a curve pauses, the mesh can also decide whether that pause counts as the first peak, and so change the value severalfold. Single points in a second code, our DFT code, on the same structures gave most peak stresses within 2%, and all over 1 GPa within 6%. A metal's first slope is less certain than its peak. In tests of a metal with a guest, the finer mesh moved changes from the pure host of under 20% by up to 2 percentage points, so a smaller change means little.", "peak_stress_GPa": {"r2SCAN": 5.07, "PBEsol": 5.5, "RPBE": 4.29}, "strain_at_the_peak_percent": {"r2SCAN": 7.5, "PBEsol": 7.5, "RPBE": 7.5}, "how_the_path_ends": {"r2SCAN, PBEsol and RPBE": "The stress passes through a smooth peak."}, "earlier_instability": "Whether a distortion that the path forbids sets in earlier wasn't tested. In r²SCAN, in the pure host, no tested phonon or long wave is clearly unstable at a strain of 6.2%, where the stress is 98% of its highest.", "pure_host_peak_stress_on_the_same_k_points_GPa": {"r2SCAN": 5.43, "PBEsol": 5.67, "RPBE": 4.43}, "agreement_on_the_change": "The methods agree on the sign. They span 3.6 percentage points, or 84% of their mean size.", "unstrained_crystal": {"space_group": "Im-3m (229)", "conventional_cell_to_which_the_indices_refer_as_a_mean_over_the_supercell": {"r2SCAN": {"a_ang": 3.599}, "PBEsol": {"a_ang": 3.582}, "RPBE": {"a_ang": 3.694}}, "volume_that_the_guest_adds_good_to_about_1_r2SCAN_ang3": 4.0, "guest_moment_r2SCAN_muB": 3.22, "structure_r2SCAN": {"cell_ang": [[3.599, 0.0, 5.09], [3.599, -5.09, 0.0], [3.599, 5.09, 0.0]], "atoms_ang": ["Cu 1.817 1.285 1.285", "Cu 3.599 2.545 2.545", "Cu 5.381 3.805 3.805", "Cu 1.817 -1.285 1.285", "Cu 3.599 0.000 2.520", "Cu 5.417 1.285 3.805", "Cu 3.599 2.520 0.000", "Cu 3.599 -2.545 2.545", "Cu 5.417 -1.285 3.805", "Cu 3.599 0.000 0.000", "Cu 5.381 1.285 1.285", "Cu 5.381 -3.805 3.805", "Cu 3.599 -2.520 0.000", "Cu 5.381 -1.285 1.285", "Cu 7.199 0.000 2.570", "Cr 0.000 0.000 0.000"]}}, "path_r2SCAN": {"columns": ["strain_percent", "stress_GPa", "energy_meV_per_atom", "volume_change_percent", "strain_along_x_percent", "strain_along_y_percent", "the_Cu–Cu_bond_that_stretches_most_ang", "moment_muB_per_cell"], "rows": ["0.0 | 0.01 | 0.0 | 0.0 | 0.0 | 0.0 | 2.52 | 4.14", "1.0 | 1.41 | 0.5 | 0.3 | -0.8 | 0.2 | 2.549 | 4.15", "2.5 | 3.08 | 3.0 | 0.7 | -2.1 | 0.4 | 2.594 | 4.16", "5.0 | 4.71 | 10.1 | 1.3 | -4.5 | 1.0 | 2.672 | 4.17", "6.2 | 5.02 | 14.4 | 1.4 | -5.8 | 1.4 | 2.71 | 4.18", "7.5 | 5.07 | 18.7 | 1.5 | -7.2 | 1.8 | 2.751 | 4.18", "8.1 | 5.03 | 20.9 | 1.6 | -7.9 | 2.0 | 2.77 | 4.18", "8.8 | 4.85 | 23.0 | 1.6 | -8.7 | 2.3 | 2.79 | 4.18", "10.0 | 4.23 | 26.9 | 1.5 | -10.5 | 3.0 | 2.83 | 4.18"]}, "path_PBEsol_strain_percent_and_stress_GPa": "0.0 -0.02; 1.0 1.47; 2.5 3.22; 5.0 5.02; 6.2 5.39; 7.5 5.5; 8.1 5.44; 8.8 5.28; 10.0 4.66", "path_RPBE_strain_percent_and_stress_GPa": "0.0 -0.02; 1.0 1.12; 2.5 2.52; 5.0 3.9; 6.2 4.18; 7.5 4.29; 8.8 4.18; 10.0 3.76", "at_the_highest_stress_r2SCAN": {"space_group": "Fmmm (69)", "stresses_xx_yy_zz_yz_xz_xy_GPa_tension_positive": [-0.02, -0.01, 5.07, 0.0, 0.0, 0.0], "bonds_in_the_cell_with_their_lengths_unstrained_and_here_ang": ["2 Cu–Cu: 2.52 to 2.75", "4 Cu–Cu: 2.57 to 2.78", "4 Cu–Cu: 2.55 to 2.74", "4 Cu–Cu: 2.52 to 2.69", "2 Cu–Cr: 2.57 to 2.72", "2 Cu–Cu: 2.52 to 2.58", "4 Cu–Cu: 2.57 to 2.62", "6 more sets", "16 Cu–Cu: 2.55 to 2.52", "8 Cu–Cu: 2.57 to 2.53", "8 Cu–Cu: 2.52 to 2.48"], "structure": {"cell_ang": [[3.34, 0.0, 5.472], [3.34, -5.181, 0.0], [3.34, 5.181, 0.0]], "atoms_ang": ["Cu 1.700 1.311 1.391", "Cu 3.340 2.590 2.736", "Cu 4.979 3.870 4.081", "Cu 1.700 -1.311 1.391", "Cu 3.340 0.000 2.751", "Cu 5.040 1.311 4.081", "Cu 3.340 2.581 0.000", "Cu 3.340 -2.590 2.736", "Cu 5.040 -1.311 4.081", "Cu 3.340 0.000 0.000", "Cu 4.979 1.311 1.391", "Cu 4.979 -3.870 4.081", "Cu 3.340 -2.581 0.000", "Cu 4.979 -1.311 1.391", "Cu 6.679 0.000 2.721", "Cr 0.000 0.000 0.000"]}}, "run_times": ["r²SCAN relaxation of the crystal, in VASP, 2 runs (1 atoms): 19 to 227 s each on 16 vCPUs (AMD EPYC).", "r²SCAN relaxations of the crystal with its guest, in VASP (16 atoms): 3,193 s on 32 vCPUs (AMD EPYC).", "r²SCAN relaxations along the path, in VASP, 7 runs (16 atoms): 1,277 to 3,327 s each on 32 vCPUs (AMD EPYC).", "r²SCAN relaxations along the path, in VASP, 3 runs (1 atoms): 494 to 1,448 s each on 16 vCPUs (AMD EPYC).", "r²SCAN phonons and stiffness of the unstrained crystal, in VASP (32 atoms): 7,975 s on 32 vCPUs (AMD EPYC).", "r²SCAN phonons and stiffness of the strained crystal, in VASP (32 atoms): 3,327 s on 32 vCPUs (AMD EPYC).", "PBEsol relaxation of the crystal, in VASP (16 atoms): 489 s on 32 vCPUs (AMD EPYC).", "PBEsol relaxations along the path, in VASP, 4 runs (16 atoms): 1,395 to 2,216 s each on 32 vCPUs (AMD EPYC, Intel Xeon).", "PBEsol relaxation of the crystal, in VASP (1 atoms): 31 s on 16 vCPUs (AMD EPYC).", "PBEsol relaxations along the path, in VASP (1 atoms): 369 s on 16 vCPUs (AMD EPYC).", "RPBE relaxation of the crystal, in VASP (16 atoms): 531 s on 32 vCPUs (AMD EPYC).", "RPBE relaxations along the path, in VASP, 5 runs (16 atoms): 1,430 to 3,516 s each on 32 vCPUs (AMD EPYC).", "RPBE relaxation of the crystal, in VASP (1 atoms): 19 s on 16 vCPUs (AMD EPYC).", "RPBE relaxations along the path, in VASP (1 atoms): 271 s on 16 vCPUs (AMD EPYC)."]}